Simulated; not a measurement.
{"material": "P-4m2 CdZnTe₂(112) [zincblende (110)] on C2/m SrBi₂O₄(100)", "family": "junctions of semiconductors and insulators", "design": {"substrate": "SrBi2O4", "film": "CdZnTe2", "fit": 1}, "method": "One abrupt interface between two stoichiometric slabs in vacuum, at 0 K, with the film strained to the substrate. Indices are on the axes of each space group's standard setting. Each crystal was relaxed beforehand in r²SCAN+rVV10 in VASP. The learned potential PET-MAD ranked its faces and endings, and with D3 chose the arrangement, and but for magnetic metals and some other magnets set the film's thinning and inner displacements and each slab's far face, which DFT holds as they are. r²SCAN+rVV10 in our DFT code (PAW, 480 eV, dipole correction) relaxed up to 6 Å on each side of the interface, and the same atoms of each slab alone, for up to three pairs of endings. The values are those of the pair with the highest work of separation less the cost of its two cuts, which is the potential's less what the bare slabs gain in DFT. Band edges are those of the unstrained bulk crystals in HSE06, plus any spin–orbit shift from r²SCAN in VASP, lined up by the atoms' potentials in each slab's middle, and followed to the interface along any field there.", "check_against_measurements": {"summary": "The valence offsets were compared with published measurements on 103 pairs, whatever face was measured, and the conduction offsets on 40, many of them derived from measured gaps. They were 0.91 and 0.93 eV off (root mean square). Half of the valence offsets were within 0.38 eV, but 19 missed by over 1 eV, and the worst by 3.9 eV. Sorted afterwards, those with a face that is said to be made neutral by a partly filled plane, or with a warning of a field, did no better than predicting no change, and those with a gap of over 6 eV were about 1.2 eV off. The work and the dipole are unchecked. About a fifth of the library was added after this comparison: most of its magnets, ordered alloys and semimetals, every crystal of over 24 atoms, and those with Pr, Nd or a noble gas.", "properties": {"valence offset": {"bar": "missed, with a mean error in a change of 0.92 eV, against a bar of 0.35 and 1.76 for predicting no change", "least_change_taken_as_resolved": "0.95 eV"}, "conduction offset": {"bar": "missed, with a mean error in a change of 0.70 eV, against a bar of 0.35 and 1.42 for predicting no change", "least_change_taken_as_resolved": "0.95 eV"}}}, "known_limit": "Our DFT code often warns that a k-mesh, which is shifted off Γ, lacks the crystal's symmetry. For 107 bulk crystals with that warning, the HSE06 gaps were within 0.1 eV of VASP's. Its effect on the slabs is untested.", "warnings": ["CdZnTe₂ is a small ordered cell, which stands for a crystal whose mixed atoms are usually disordered. Its gap and band edges may differ from a random one's by a few tenths of an eV.", "Nothing tests how far the two crystals would react in time, or whether this interface could be grown. Other faces, endings or oxygen contents can give very different values."], "substrate": {"formula": "SrBi2O4", "space_group": "C2/m", "lattice_lengths_A": [19.207, 4.337, 6.036], "face": "(100)", "cells_in_the_ending": 1, "outer_planes_before_relaxing": "BiO₂, Bi at 0.4 Å, O at 1.9 Å, O at 2.5 Å", "on_the_relaxed_bare_face": "each element's outermost atom lies at a depth of 0.0 Å for Bi, 0.3 Å for O and 3.1 Å for Sr", "hse06_gap_eV": 3.53, "r2scan_rvv10_gap_without_spin_orbit_coupling_eV": 2.99, "spin_orbit_coupling_included": true, "bare_ionisation_energy_eV": 5.38, "bare_electron_affinity_eV": 1.85}, "film": {"formula": "CdZnTe2", "space_group": "P-4m2", "lattice_lengths_A": [4.431, 4.431, 6.381], "face": "(112)", "cells_in_the_ending": 1, "outer_planes_before_relaxing": "CdZnTe₂, CdZnTe₂ at 2.3 Å", "on_the_relaxed_bare_face": "each element's outermost atom lies at a depth of 0.0 Å for Te, 0.9 Å for Cd and 0.9 Å for Zn", "note": "The lattice lengths are the unstrained crystal's, and the bare levels the strained film's.", "hse06_gap_eV": 1.53, "r2scan_rvv10_gap_without_spin_orbit_coupling_eV": 1.36, "spin_orbit_coupling_included": true, "bare_ionisation_energy_eV": 5.33, "bare_electron_affinity_eV": 3.8}, "fit": "1 cell of CdZnTe₂(112) on 2 of SrBi₂O₄(100), with [1-10] along [001], in 52.4 Å² and 96 atoms; the film is strained by −3.0% and −3.7% in the plane and +3.2% along its normal", "values": {"valence_offset_eV": 1.37, "conduction_offset_eV": -0.64, "work_of_separation_J_per_m2": 0.32, "shortest_distance_across_A": 2.32, "interface_dipole_eV": 1.32, "alignment": "straddling (type I), with the lower conduction edge in CdZnTe₂ and the higher valence edge in CdZnTe₂"}, "standard_errors": {}, "definitions": {"valence_offset_eV": "The film's valence edge less the substrate's.", "conduction_offset_eV": "The film's conduction edge less the substrate's.", "work_of_separation_J_per_m2": "The energy to part the interface into two relaxed slabs, with the film still strained.", "shortest_distance_across_A": "The shortest distance between an atom of the substrate and one of the film.", "interface_dipole_eV": "How far joining raises the film's levels against the substrate's, from where a common vacuum level puts them."}, "search": ["the learned potential PET-MAD, with D3's dispersion, relaxed 32 placings, and has a work of separation of 0.32 J/m² for this one", "SrBi₂O₄ ends, before relaxing and in one cell of its face, in BiO₂, Bi at 0.4 Å, O at 1.9 Å, O at 2.5 Å", "CdZnTe₂ ends, before relaxing and in one cell of its face, in CdZnTe₂, CdZnTe₂ at 2.3 Å", "CdZnTe₂'s indices are on its ordered cell's axes, and its (112) is the (110) face of its parent zincblende"], "other_endings": [], "bonding": "shortest distance across 2.32 Å (Cd–O, the film's atom first); contacts within 1.17 times their covalent radii and 0.7 Å of both atoms' shortest: Cd–O 1.9 per nm² at 2.32 Å", "structure": {"cell_A": [[0.0, 6.036, 0.0], [-8.675, 0.0, 0.0], [0.0, 0.0, 53.76]], "symbols": "Bi O O Bi O O Sr Sr O O Bi O O Bi Bi O O Bi O O Sr Sr O O Bi O O Bi Bi O O Bi O O Sr Sr O O Bi O O Bi Bi O O Bi O O Sr Sr O O Bi O O Bi Te Cd Zn Te Te Cd Zn Te Te Cd Zn Te Te Cd Zn Te Te Cd Zn Te Te Cd Zn Te Te Cd Zn Te Te Cd Zn Te Te Cd Zn Te Te Cd Zn Te", "substrate_atoms": 56, "positions_from_the_learned_potential_A": [[-2.17, 3.1, 6.84], [-4.33, 3.73, 7.13], [-2.17, 5.21, 7.18], [-4.34, 5.89, 7.26], [-2.17, 2.38, 8.73], [-8.67, 5.84, 9.28], [-4.34, 3.43, 9.89], [-2.17, 0.56, 10.42], [-2.17, 4.19, 11.04], [-4.34, 1.6, 11.58], [-2.17, 4.11, 13.06], [-4.34, 4.8, 13.21], [-2.17, 0.24, 13.21], [-0.0, 0.89, 13.5], [-4.34, 3.79, 16.39], [-2.17, 4.43, 16.67], [-4.34, 5.92, 16.68], [-2.17, 0.56, 16.83], [-0.0, 3.08, 18.3], [-2.19, 0.51, 18.84], [-2.15, 4.13, 19.48], [-4.34, 1.21, 19.95], [-4.33, 4.79, 20.5], [-1.9, 2.34, 21.3], [-8.67, 4.61, 22.54], [-2.14, 5.45, 22.43], [-4.34, 0.9, 22.59], [-2.19, 1.43, 23.12], [-6.51, 3.1, 6.84], [-8.67, 3.73, 7.13], [-6.5, 5.21, 7.18], [-0.0, 5.89, 7.26], [-6.5, 2.38, 8.73], [-4.34, 5.84, 9.28], [-8.67, 3.43, 9.89], [-6.5, 0.56, 10.42], [-6.51, 4.19, 11.04], [-8.67, 1.6, 11.58], [-6.51, 4.11, 13.06], [-8.67, 4.8, 13.21], [-6.51, 0.24, 13.21], [-4.34, 0.89, 13.5], [-8.67, 3.79, 16.39], [-6.51, 4.43, 16.67], [-8.67, 5.92, 16.68], [-6.51, 0.56, 16.83], [-4.34, 3.08, 18.3], [-6.48, 0.51, 18.84], [-6.53, 4.13, 19.49], [-8.67, 1.25, 19.93], [-0.02, 4.95, 20.56], [-6.78, 2.36, 21.3], [-4.34, 4.76, 22.51], [-6.55, 5.48, 22.37], [-0.01, 0.66, 23.54], [-6.49, 1.44, 23.11], [-0.35, 1.5, 46.92], [-6.73, 2.7, 46.04], [-2.46, 2.65, 46.03], [-4.5, 1.27, 46.73], [-2.47, 4.6, 44.35], [-0.25, 0.27, 44.4], [-4.57, 0.13, 44.37], [-6.68, 4.64, 44.11], [-4.61, 1.55, 42.12], [-2.37, 3.17, 41.98], [-6.7, 3.11, 41.98], [-0.12, 1.56, 41.87], [-6.74, 4.57, 39.78], [-4.5, 0.15, 39.67], [-0.15, 0.09, 39.67], [-2.25, 4.57, 39.56], [-0.19, 1.55, 37.48], [-6.62, 3.17, 37.36], [-2.28, 3.11, 37.37], [-4.37, 1.56, 37.26], [-2.32, 4.57, 35.17], [-0.08, 0.15, 35.06], [-4.41, 0.09, 35.06], [-6.5, 4.57, 34.95], [-4.45, 1.55, 32.86], [-2.21, 3.17, 32.75], [-6.54, 3.11, 32.75], [-8.63, 1.56, 32.64], [-6.58, 4.57, 30.57], [-4.33, 0.15, 30.47], [-8.66, 0.1, 30.44], [-2.08, 4.57, 30.34], [-0.03, 1.49, 28.18], [-6.55, 3.22, 28.12], [-2.05, 3.13, 28.13], [-4.22, 1.64, 28.13], [-2.17, 4.35, 25.84], [-8.66, 0.08, 25.74], [-4.23, 5.71, 26.49], [-6.35, 4.54, 25.7]], "relaxed_positions_A": [[-2.17, 3.1, 6.84], [-4.33, 3.73, 7.13], [-2.17, 5.21, 7.18], [-4.34, 5.89, 7.26], [-2.17, 2.38, 8.73], [-8.67, 5.84, 9.28], [-4.34, 3.43, 9.89], [-2.17, 0.56, 10.42], [-2.17, 4.19, 11.04], [-4.34, 1.6, 11.58], [-2.17, 4.11, 13.06], [-4.34, 4.8, 13.21], [-2.17, 0.24, 13.21], [0.0, 0.89, 13.5], [-4.34, 3.79, 16.39], [-2.17, 4.43, 16.67], [-4.34, 5.92, 16.68], [-2.17, 0.56, 16.83], [0.0, 3.08, 18.3], [-2.19, 0.52, 18.84], [-2.14, 4.13, 19.5], [-4.34, 1.21, 19.96], [-4.33, 4.79, 20.49], [-1.91, 2.33, 21.31], [-8.67, 4.61, 22.54], [-2.14, 5.45, 22.4], [-4.34, 0.89, 22.6], [-2.19, 1.42, 23.12], [-6.51, 3.1, 6.84], [-8.67, 3.73, 7.13], [-6.5, 5.21, 7.18], [-0.0, 5.89, 7.26], [-6.5, 2.38, 8.73], [-4.34, 5.84, 9.28], [-8.67, 3.43, 9.89], [-6.5, 0.56, 10.42], [-6.51, 4.19, 11.04], [-8.67, 1.6, 11.58], [-6.51, 4.11, 13.06], [-8.67, 4.8, 13.21], [-6.51, 0.24, 13.21], [-4.34, 0.89, 13.5], [-8.67, 3.79, 16.39], [-6.51, 4.43, 16.67], [-8.67, 5.92, 16.68], [-6.51, 0.56, 16.83], [-4.34, 3.08, 18.3], [-6.49, 0.52, 18.84], [-6.53, 4.14, 19.5], [-8.67, 1.25, 19.95], [-0.01, 4.95, 20.56], [-6.77, 2.36, 21.31], [-4.34, 4.76, 22.51], [-6.55, 5.47, 22.35], [-0.0, 0.65, 23.51], [-6.49, 1.43, 23.11], [-0.34, 1.5, 46.93], [-6.72, 2.71, 46.05], [-2.44, 2.66, 46.04], [-4.48, 1.28, 46.74], [-2.45, 4.61, 44.36], [-0.23, 0.27, 44.41], [-4.55, 0.14, 44.38], [-6.67, 4.65, 44.12], [-4.59, 1.55, 42.12], [-2.35, 3.18, 41.99], [-6.68, 3.11, 41.99], [-0.1, 1.56, 41.88], [-6.72, 4.57, 39.79], [-4.48, 0.16, 39.68], [-0.13, 0.1, 39.68], [-2.23, 4.58, 39.57], [-0.17, 1.56, 37.49], [-6.61, 3.18, 37.37], [-2.26, 3.11, 37.38], [-4.36, 1.56, 37.27], [-2.3, 4.57, 35.18], [-0.06, 0.16, 35.07], [-4.39, 0.1, 35.07], [-6.49, 4.58, 34.96], [-4.43, 1.56, 32.87], [-2.19, 3.18, 32.76], [-6.52, 3.11, 32.76], [-8.62, 1.56, 32.65], [-6.57, 4.57, 30.56], [-4.33, 0.15, 30.48], [-8.65, 0.1, 30.44], [-2.07, 4.58, 30.35], [-0.04, 1.5, 28.18], [-6.55, 3.23, 28.12], [-2.04, 3.15, 28.13], [-4.22, 1.65, 28.13], [-2.18, 4.35, 25.81], [-8.67, 0.07, 25.75], [-4.23, 5.7, 26.52], [-6.35, 4.53, 25.68]], "largest_force_eV_per_A": 0.067}, "run_times": ["structure search with the learned potential PET-MAD and D3 (96 atoms): 221 s on 16 vCPUs (AMD EPYC).", "r²SCAN+rVV10 potentials and edges of a bulk crystal in our DFT code, 2 runs (4 to 14 atoms): 5 to 9 s each on 16 vCPUs (AMD EPYC).", "HSE06 band edges of a bulk crystal in our DFT code, 2 runs (4 to 14 atoms): 8 to 13 s each on 16 vCPUs (AMD EPYC).", "r²SCAN+rVV10 relaxation of a slab in our DFT code, 3 runs (40 to 96 atoms): 38 to 218 s each on 16 vCPUs (AMD EPYC).", "r²SCAN+rVV10 single point of a slab in our DFT code, 3 runs (40 to 96 atoms): 35 to 185 s each on 16 vCPUs (AMD EPYC)."]}